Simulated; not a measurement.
{"formula": "Sc3CoIr2", "space_group": "P-3m1", "property": "magnetic ground state among collinear orders", "method": {"name": "r²SCAN", "program": "dft", "known_error": "On metals of V to Ni other than oxides and halides in our tests, it told rightly whether a magnet has a net moment or is an antiferromagnet in 82 of 96, made strong magnets' net moments 14% too large on average, and gave moments to 13 of 22 that have no magnetic order. Its competing phases and elements may have used any of our builds. Put on one zero, their energies agreed within 0.13 meV per atom in nine of ten, but about one magnetic run in fifty ended in another state."}, "notes": ["The moments are spins alone, and a site's is that within a sphere whose radius is about 0.4 of its atom's shortest bond.", "A label such as Ir1 counts that element's sites, in the structure's order.", "The values with spin–orbit coupling rest on a further run, with no atom moved and the spins started along c. All the others leave it out.", "Plain r²SCAN's moments in the antiferromagnetic metals that we tested were about right where the measured ones are large, but 1 to 2 μB too high where those are about 2 μB or less. Plain r²SCAN also gives moments, small or large, to many metals that have no magnetic order."], "caution": "Some of these results are doubtful; see the notes after them.", "values": {"magnetic_order": "antiferromagnetic", "kind_of_order_is_decided_in_this_method": true, "net_moment_μB_per_formula_unit": 0.0, "site_moments_μB": {"Co": [1.4, -1.4], "Ir1": [0.07, -0.07], "Ir2": [0.11, -0.11], "Ir3": [0.07, -0.07]}, "with_spin_orbit": {"sizes_of_spin_moments_μB": {"Co": 1.4}}, "without_it_on_the_same_k_points": {"sizes_of_spin_moments_μB": {"Co": 1.4}}, "list_of_orders": [{"order": "the ground state's order (spins opposed in 2/3 of the Co–Co pairs at 4.52 Å and 2/3 at 7.82 Å)", "energy_meV_per_magnetic_atom": -21}, {"order": "parallel spins", "energy_meV_per_magnetic_atom": 0}, {"order": "spins opposed in 2/3 of the Co–Co pairs at 4.52 Å and 1/3 at 7.82 Å", "energy_meV_per_magnetic_atom": 13.7}, {"order": "spins opposed in none of the Co–Co pairs at 4.52 Å and all at 7.82 Å", "energy_meV_per_magnetic_atom": 27}]}, "structure": {"cell": {"a": 4.519, "c": 11.074}, "sites": [["Sc", "2c", 0, 0, 0.2479], ["Sc", "2d", "1/3", "2/3", 0.0828], ["Sc", "2d", "1/3", "2/3", 0.585], ["Co", "2d", "1/3", "2/3", 0.8329], ["Ir", "1a", 0, 0, 0], ["Ir", "1b", 0, 0, 0.5], ["Ir", "2d", "1/3", "2/3", 0.3314]], "relaxed_in": "r²SCAN", "starting_structure": "a guess, made by putting other elements into another crystal's structure, and relaxing or resizing it with learned potentials"}, "ground_state": {"method": "r²SCAN", "program": "dft", "energy_above_hull_meV_per_atom": 0}, "notes_on_the_results": {"notes": ["By their coarse meshes of k-points, the list's energies can be several meV off.", "Spins are opposed in 2/3 of the Co–Co pairs at 4.52 Å and in none at 6.40 Å. The spins form alternating (102) layers, 3.2 Å apart.", "This is the lowest state found from nine collinear starts. The list's distances and energies, per Co, are from rougher runs with fewer k-points, on the structure relaxed from parallel spins. With the two compared states relaxed and with the full k-points, this state lies 22 meV per Co below parallel spins. The list leaves out further states, from +97 up."]}}